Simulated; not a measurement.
{"subject": "a clean grain boundary", "material": "NiAl (CsCl type)", "boundary": "Σ3 (111)[1-10] symmetric tilt boundary", "method": "Plane-wave PAW DFT in our DFT code, at 0 K, without vibrations or spin–orbit coupling. The cell is a periodic bicrystal of 32 atoms, with two equivalent boundaries about 14 Å apart. r²SCAN relaxed its atoms (to 0.01 eV/Å, from a shaken start in place of the program's test for saddles) and its third vector, with the other two held at r²SCAN's bulk lattice. The boundary's energy is the bicrystal's excess over the perfect crystal, on the same k-points in the plane. The work of separation is the energy to part one boundary into two faces in the same repeat, so it has no plastic work and no larger reconstruction. The faces are as the cut leaves them, and may keep part of the boundary. r²SCAN relaxed the faces on a coarser mesh, and their energy is on the bicrystal's. The values in PBEsol and RPBE are single points on r²SCAN's structures, scaled evenly to each method's own bulk volume. The bicrystal's mesh has 216 k-points, a Gaussian smearing of 0.15 eV is extrapolated to none, and the smooth cutoff's middle is 480 eV in r²SCAN, 450 eV in PBEsol and 450 eV in RPBE. The search for lower electronic states was on for these energies.", "search": "Potentials only proposed the structures. 665 trials, many with annealing, varied the grains' slide and the boundary's number of atoms, in repeats of up to 7 coincidence cells, at the crystal's own composition. Most ran on the learned potential NEP89, and the learned potential PET-MAD ranked the best. The first two searches, which were independent, ended on the same energy. No other form came close on the potential, and r²SCAN relaxed this one. The cut is the weakest that the potential found among 13 flat and wavy ones, with the two weakest compared in r²SCAN.", "lab_check": "Our energies of conducting compounds' boundaries have no lab check, as we found no usable measurement.", "our_tests": "These are of samples from all our crystals. Of 62 boundaries searched again, about three times as long and from other seeds, 4 fell by 3 to 5% in energy and no other by over 1%. In 30, grains 1.7 times as thick changed the energy by 1.3% on average (at most 6.5%), and the excess volume by 0.03 Å (10% of its mean). Relaxing 13 again, with no symmetry and the program's own tolerances and test for saddles, left 12 within 0.5%, while one grain of the other transformed. On six, VASP's r²SCAN was within 3% of our DFT code's in the work of separation, and in the energy within 4%, or 0.003 J/m² for a twin of 0.02.", "doubts": ["Its work of separation is an upper bound, as a larger repeat or a further search may find a weaker cut."], "geometry": {"relation": "The upper grain is the lower one turned by 180° about the boundary's normal.", "disorientation_deg": 60.0, "lower_grain's_directions": {"x": "[1-10]", "y": "[11-2]"}, "r²SCAN_lattice_constants_A": [2.864, 2.864, 2.864], "in_series": ["symmetric tilt about [1-10], at 109.5° (the tilt angle, which is 0° on (001))", "symmetric tilt about [11-2], at 180.0° (the tilt angle, which is 0° on (1-10))", "twist on (111), at 60.0° (the twist angle)", "the misorientation of the (111) twin, on other planes through [1-10], at 0.0° (the plane's inclination to (111))"]}, "boundary_energy_J_m2": {"r²SCAN": 0.834, "PBEsol": 0.748, "RPBE": 0.688}, "work_of_separation_J_m2": {"r²SCAN": 3.69, "PBEsol": 3.84, "RPBE": 3.02}, "agreement": "The methods agree on the sign of the boundary's energy, and span 18% of r²SCAN's value. The methods agree on the sign of the work of separation, and span 22% of r²SCAN's value.", "r²SCAN_form": {"about": "A bond joins unlike atoms within 3.1 Å, so any between like atoms go uncounted. An atom is disturbed if its nearest shells, of twelve or more atoms, lie, as a root mean square, over a tenth of the shortest bond from their places in either grain. A hole's radius is the distance from its middle to the nearest nucleus. Counts are for one boundary.", "excess_volume_A3_per_A2": 0.34, "repeat_in_coincidence_cells": 1, "repeat's_area_A2": 14.2, "the_boundary's_plane_is": "a mirror", "disturbed_atoms_per_nm2": 35.2, "net_bonds_missing_per_nm2": 14.1, "bonds_cut_in_separation_per_nm2": 28.2, "shortest_distances_A": {"bicrystal": {"Al–Al": 2.83, "Al–Ni": 2.34, "Ni–Ni": 2.36}, "bulk": {"Al–Al": 2.86, "Al–Ni": 2.48, "Ni–Ni": 2.86}}, "roomiest_hole's_radius_A": {"bicrystal": 1.94, "bulk": 1.6}}, "r²SCAN_sites": {"about": "The 4 most disturbed of the boundary's unlike sites, and then the bulk's.", "columns": ["element", "height_over_the_boundary_A", "in_each_repeat", "bonds", "shortest_bond_A", "mean_bond_A", "voronoi_volume_A3", "bader_charge_e"], "rows": [["Al", 0.0, 1, 8, 2.58, 2.61, 14.0, 1.74], ["Ni", 1.18, 2, 7, 2.34, 2.49, 11.8, -2.11], ["Al", 1.76, 2, 7, 2.41, 2.46, 12.8, 1.88], ["Ni", 2.58, 2, 8, 2.48, 2.51, 11.9, -1.58], ["Ni", "bulk", null, 8, 2.48, 2.48, 11.7, -1.94], ["Al", "bulk", null, 8, 2.48, 2.48, 11.7, 1.94]]}, "r²SCAN_structure": {"about": "The relaxed bicrystal, in Cartesian Å. One boundary lies at z = 13.56, and the other at about 0.", "cell": [[4.05, 0.0, 0.0], [2.025, 3.507, 0.0], [0.0, 0.0, 27.127]], "atoms": ["Al 1.01 0.58 0.00", "Ni 5.06 2.92 1.18", "Al 3.04 1.75 1.76", "Ni 1.01 0.58 2.58", "Al 5.06 2.92 3.52", "Ni 3.04 1.75 4.29", "Al 1.01 0.58 5.11", "Ni 5.06 2.92 5.98", "Al 3.04 1.75 6.78", "Ni 1.01 0.58 7.59", "Al 5.06 2.92 8.45", "Ni 3.04 1.75 9.27", "Al 1.01 0.58 10.04", "Ni 5.06 2.92 10.98", "Al 3.04 1.75 11.80", "Ni 1.01 0.58 12.38", "Al 5.06 2.92 13.56", "Ni 1.01 0.58 14.75", "Al 3.04 1.75 15.32", "Ni 5.06 2.92 16.14", "Al 1.01 0.58 17.09", "Ni 3.04 1.75 17.85", "Al 5.06 2.92 18.68", "Ni 1.01 0.58 19.54", "Al 3.04 1.75 20.35", "Ni 5.06 2.92 21.15", "Al 1.01 0.58 22.01", "Ni 3.04 1.75 22.84", "Al 5.06 2.92 23.60", "Ni 1.01 0.58 24.55", "Al 3.04 1.75 25.37", "Ni 5.06 2.92 25.95"]}, "run_times": ["search for the boundary's low forms, on the learned potential NEP89 (in LAMMPS) and the learned potential PET-MAD, 2 runs: 430 to 485 s each on 16 vCPUs (AMD EPYC).", "r²SCAN relaxation of the bulk, in our DFT code (2 atoms): 13 s on 16 vCPUs (AMD EPYC).", "r²SCAN relaxation of one form of the boundary, with single points of it and of the perfect crystal, in our DFT code (32 atoms): 63 s on 8 vCPUs (AMD EPYC).", "choice of the supercell (128 atoms): 1 s on 16 vCPUs (Intel Xeon).", "r²SCAN relaxation of the boundary's supercell, in our DFT code, 2 runs (128 atoms): 13 to 54 s each on 16 vCPUs (AMD EPYC).", "search for the weakest cut, on the learned potential PET-MAD (32 atoms): 50 s on 16 vCPUs (AMD EPYC).", "r²SCAN relaxation and single point of the cleaved cell, in our DFT code, 2 runs (32 atoms): 115 to 117 s each on 16 vCPUs (AMD EPYC).", "r²SCAN single points of the bicrystal and the perfect crystal, in our DFT code (32 atoms): 244 s on 16 vCPUs (AMD EPYC).", "PBEsol relaxation of the bulk, in our DFT code (2 atoms): 12 s on 16 vCPUs (AMD EPYC).", "PBEsol single points of the bicrystal and the perfect crystal, in our DFT code (32 atoms): 98 s on 8 vCPUs (AMD EPYC).", "PBEsol single point of the cleaved cell, in our DFT code (32 atoms): 40 s on 16 vCPUs (AMD EPYC).", "RPBE relaxation of the bulk, in our DFT code (2 atoms): 17 s on 16 vCPUs (AMD EPYC).", "RPBE single points of the bicrystal and the perfect crystal, in our DFT code (32 atoms): 85 s on 8 vCPUs (AMD EPYC).", "RPBE single point of the cleaved cell, in our DFT code (32 atoms): 51 s on 16 vCPUs (AMD EPYC)."]}